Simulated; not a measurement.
{"material": "amorphous Si₅₇La₂₃Ta₂₀ oxide", "family": "silicate, aluminate and oxynitride glasses", "design": {"Al": 0, "Mg": 0, "Sr": 0, "La": 23, "Y": 0, "Sc": 0, "Ta": 20, "Ti": 0, "nitrogen": 0}, "nominal_atomic_percent": {"Si": 19.09, "La": 7.71, "Ta": 6.7, "O": 66.5}, "method": "One small cell of this glass, which a learned potential quenched from the melt. r²SCAN in the DFT code relaxed the atoms without spin, in a cell whose volume the potential had set, and HSE06 was run on the result. A gap lies between a cell's highest filled and lowest empty levels at Γ, so tail and defect states count. The formation energy is from the elements' crystals and O₂ and N₂ molecules, with no correction. The quench is many orders of magnitude faster than any real melt's, and the glass has no hydrogen or pores, so a deposited film may be denser or lighter. This composition may crystallise or unmix when it is really melted.", "check_against_measurements": "None of these values has been checked against measurements.", "atoms_in_the_cell": {"La": 7, "O": 55, "Si": 16, "Ta": 5}, "shows_crystalline_order": false, "formation_energy_ev_per_atom": -3.137, "r2scan_gap_ev": 4.397, "hse06_gap_ev": 5.637, "relaxation": {"converged": true, "steps": 7, "energy_change_ev": -0.186, "largest_force_left_ev_per_angstrom": 0.062}, "structure_from_the_learned_potential": {"cubic_cell_side_angstrom": 10.801, "positions_angstrom": {"La": [[1.148, 2.625, 8.351], [2.057, 9.361, 3.843], [7.787, 0.875, 10.646], [7.317, 5.779, 2.542], [2.826, 4.278, 1.136], [7.182, 5.005, 8.929], [0.217, 9.91, 7.765]], "O": [[6.722, 0.334, 5.691], [9.72, 3.78, 4.333], [10.547, 1.276, 6.723], [6.022, 8.063, 2.124], [0.769, 1.913, 4.317], [7.742, 2.862, 6.127], [2.507, 2.344, 10.458], [6.407, 5.99, 0.297], [4.038, 9.531, 8.227], [7.084, 1.15, 8.492], [9.907, 1.676, 1.164], [8.326, 7.872, 1.136], [0.342, 3.999, 10.181], [5.071, 4.032, 5.207], [3.678, 7.88, 3.391], [0.678, 3.571, 2.182], [3.099, 5.969, 5.871], [4.51, 1.05, 6.989], [8.402, 9.245, 5.06], [0.501, 7.02, 8.799], [2.228, 6.1, 10.799], [7.221, 3.434, 3.692], [0.079, 10.148, 5.034], [4.611, 8.178, 10.477], [9.203, 5.048, 1.567], [8.344, 3.248, 10.42], [6.29, 0.922, 1.524], [6.819, 8.966, 7.17], [3.674, 1.57, 1.751], [5.282, 5.979, 7.825], [2.905, 9.962, 5.837], [8.717, 6.616, 4.252], [2.135, 0.485, 7.969], [7.437, 7.428, 9.219], [5.024, 4.308, 2.541], [9.04, 1.324, 4.439], [8.975, 9.647, 8.606], [6.77, 9.592, 9.947], [3.68, 10.647, 10.575], [9.803, 10.006, 0.794], [0.162, 7.653, 0.513], [5.883, 8.772, 4.678], [0.012, 0.754, 9.7], [1.472, 0.292, 1.135], [5.683, 3.437, 7.715], [4.542, 10.219, 2.908], [2.945, 3.893, 7.714], [10.328, 8.528, 2.883], [0.612, 5.429, 6.661], [2.091, 8.657, 9.823], [9.174, 5.489, 8.01], [5.136, 1.86, 3.781], [1.473, 4.562, 4.36], [10.08, 7.709, 6.677], [0.965, 7.225, 4.728]], "Si": [[7.55, 8.945, 8.603], [0.435, 3.441, 3.793], [5.013, 0.921, 2.463], [1.292, 7.254, 10.218], [5.526, 3.431, 3.789], [2.827, 1.011, 0.475], [10.486, 0.945, 5.144], [10.423, 6.358, 7.582], [5.05, 8.681, 3.287], [3.63, 9.234, 9.755], [9.823, 8.445, 1.321], [3.423, 10.662, 7.188], [6.923, 9.548, 5.654], [8.422, 2.826, 4.676], [1.571, 5.838, 5.392], [10.786, 0.475, 0.472]], "Ta": [[4.326, 4.764, 6.856], [6.314, 1.741, 6.991], [9.907, 3.615, 0.662], [6.445, 7.859, 0.169], [9.777, 7.992, 4.715]]}}, "structure_relaxed_by_dft": {"cubic_cell_side_angstrom": 10.801, "positions_angstrom": {"La": [[1.179, 2.665, 8.343], [2.122, 9.416, 3.868], [7.776, 0.87, 10.626], [7.356, 5.759, 2.54], [2.781, 4.274, 1.137], [7.187, 5.015, 8.884], [0.194, 9.936, 7.77]], "O": [[6.7, 0.32, 5.668], [9.699, 3.777, 4.268], [10.541, 1.308, 6.717], [6.003, 8.023, 2.145], [0.772, 1.928, 4.32], [7.75, 2.853, 6.075], [2.523, 2.345, 10.512], [6.409, 5.991, 0.29], [3.996, 9.519, 8.242], [7.126, 1.169, 8.438], [9.865, 1.684, 1.14], [8.298, 7.915, 1.111], [0.342, 4.024, 10.202], [5.15, 4.069, 5.171], [3.692, 7.879, 3.455], [0.652, 3.552, 2.154], [3.113, 5.923, 5.823], [4.535, 1.051, 7.028], [8.425, 9.221, 5.143], [0.517, 6.962, 8.81], [2.223, 6.12, 0.044], [7.236, 3.404, 3.605], [0.09, 10.16, 5.058], [4.6, 8.156, 10.492], [9.205, 5.084, 1.527], [8.323, 3.258, 10.407], [6.257, 0.913, 1.499], [6.794, 8.981, 7.2], [3.637, 1.498, 1.813], [5.24, 5.98, 7.838], [2.923, 10.001, 5.855], [8.768, 6.645, 4.254], [2.146, 0.531, 7.984], [7.412, 7.425, 9.239], [5.019, 4.28, 2.497], [9.061, 1.315, 4.403], [8.961, 9.635, 8.653], [6.738, 9.592, 9.96], [3.644, 10.615, 10.606], [9.792, 10.019, 0.753], [0.125, 7.656, 0.5], [5.932, 8.709, 4.703], [0.016, 0.782, 9.69], [1.431, 0.297, 1.146], [5.709, 3.453, 7.684], [4.592, 10.196, 2.976], [2.995, 3.917, 7.779], [10.287, 8.56, 2.863], [0.641, 5.432, 6.645], [2.073, 8.64, 9.847], [9.213, 5.456, 8.009], [5.144, 1.852, 3.788], [1.451, 4.574, 4.327], [10.092, 7.69, 6.679], [0.981, 7.235, 4.706]], "Si": [[7.529, 8.946, 8.634], [0.425, 3.444, 3.766], [5.018, 0.895, 2.484], [1.268, 7.242, 10.227], [5.532, 3.422, 3.755], [2.806, 0.986, 0.51], [10.49, 0.95, 5.144], [10.443, 6.343, 7.573], [5.077, 8.648, 3.33], [3.608, 9.214, 9.772], [9.798, 8.47, 1.308], [3.428, 10.691, 7.221], [6.931, 9.541, 5.681], [8.418, 2.805, 4.624], [1.581, 5.849, 5.364], [10.766, 0.497, 0.459]], "Ta": [[4.337, 4.766, 6.851], [6.322, 1.762, 6.963], [9.879, 3.619, 0.633], [6.427, 7.85, 0.189], [9.809, 8.016, 4.714]]}}, "run_times": ["a learned potential's quench at 7 K/ps in LAMMPS, 4 melts to a run, 4 runs (400 to 403 atoms): 2,841 to 3,022 s each on 4 vCPUs (Intel Xeon).", "a learned potential's quench of 6 small cells in LAMMPS (81 atoms): 307 s on 4 vCPUs (AMD EPYC).", "r²SCAN relaxation, 6 runs (78 to 83 atoms): 47 to 136 s each on 16 vCPUs (AMD EPYC, Intel Xeon).", "r²SCAN single point, 6 runs (78 to 83 atoms): 6 to 12 s each on 16 vCPUs (AMD EPYC).", "HSE06 single point, 6 runs (78 to 83 atoms): 15 to 28 s each on 16 vCPUs (AMD EPYC, Intel Xeon)."]}